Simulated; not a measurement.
{"formula": "CsCmMo2O8", "space_group": "Pccm", "property": "Bader charges", "method": {"name": "r²SCAN, with Bader's analysis of the density", "program": "our DFT code", "known_error": "In our tests on over 100 crystals, our DFT code's and VASP's mean charges of an element differed by 0.01 e in the median, and by about 0.3 e at most, in perchlorates, where our DFT code's match a calculation with all the electrons."}, "notes": ["Sites are numbered by element in the order of the structure's list, and are given only where an element's atoms differ by 0.05 e or more.", "A Bader charge is not an oxidation state: in a salt it's usually smaller, and in an alloy it also counts how the atoms share the space.", "Our own script averages the atoms' charges, and gives any maximum of the density on a bond between two like atoms of a non-metal or metalloid to those atoms.", "The values leave out spin–orbit coupling.", "The remaining notes are on the crystal's structure and ground state.", "Nearly all the compounds of Cm from which the hull is built are copies of like elements' compounds, so a missing competing phase is likelier than usual.", "In a wide-gap oxide of Ti, V, Nb, Ta, Mo or W, the gap in r²SCAN is typically 0 to 15% below the measured edge of absorption, by our tests.", "With spin–orbit coupling a gap in r²SCAN is usually too narrow, so it needn't be nearer the real one than the gap without.", "r²SCAN can choose the wrong magnetic order, or give one to a crystal that really has none."], "values": {"mean_charges_e": {"Cs": 0.92, "Cm": 2.25, "Mo": 2.73, "O": -1.08}, "charges_of_unlike_sites_e": {"O1": -1.18, "O2": -0.96, "O3": -1.09}, "mean_basin_volumes_Å3": {"Cs": 37.1, "Cm": 16.4, "Mo": 10.2, "O": 15.9}}, "structure": {"cell": {"a": 5.105, "b": 9.632, "c": 8.208}, "sites": [["Cs", "2e", 0, 0, 0.25], ["Cm", "2g", 0, 0.5, 0.25], ["Mo", "4q", 0.4797, 0.3018, 0], ["O", "4q", 0.2558, 0.5688, 0], ["O", "4q", 0.3796, 0.8605, 0], ["O", "8r", 0.2664, 0.3102, 0.1711]], "relaxed_in": "r²SCAN", "starting_structure": "a guess, made by putting other elements into another crystal's structure, with its cell estimated from like compounds, by learned potentials and a fit to DFT's volumes"}, "ground_state": {"method": "r²SCAN", "program": "our DFT code", "energy_above_hull_meV_per_atom": 0, "magnetic_order": "antiferromagnetic"}, "run_times": {"this_property": ["Our DFT code, r²SCAN single point with Bader charges (24 atoms, 108 k-points, spin-polarised): 30 s on 16 vCPUs (AMD EPYC)."]}}